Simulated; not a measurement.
{"formula": "Fr2HgF6", "space_group": "Fm-3m", "property": "magnetic ground state among collinear orders", "method": {"name": "r²SCAN", "program": "dft", "known_error": "On insulators without a U in our tests, it told rightly whether a magnet has a net moment or is an antiferromagnet in 124 of 135, missed measured ordered moments by 0.4 μB on average, and gave an order to 9 of 22 that really have none."}, "notes": ["The moments are spins alone, and a site's is that within a sphere whose radius is about 0.4 of its atom's shortest bond.", "The values with spin–orbit coupling rest on a further run, with no atom moved and the spins started along c. All the others leave it out.", "Nearly all the compounds of Fr from which the hull is built are copies of like elements' compounds, so a missing competing phase is likelier than usual.", "The gap of a halide in r²SCAN is typically 25 to 35% too narrow, by our tests."], "caution": "Some of these results are doubtful; see the notes after them.", "structure": {"cell": {"a": 9.336}, "sites": [["Fr", "8c", 0.25, 0.25, 0.25], ["Hg", "4a", 0, 0, 0], ["F", "24e", 0.2226, 0, 0]], "relaxed_in": "r²SCAN", "starting_structure": "a guess, made by putting other elements into another crystal's structure, with its cell estimated from like compounds, by learned potentials and a fit to DFT's volumes"}, "values": {"magnetic_order": "antiferromagnetic", "kind_of_order_is_decided_in_this_method": true, "net_moment_μB_per_formula_unit": 0.0, "site_moments_μB": {"Hg": [0.57, -0.57], "F": [0.24, -0.24]}, "with_spin_orbit": {"sizes_of_spin_moments_μB": {"Hg": 0.57, "F": 0.23}}, "without_it_on_the_same_k_points": {"sizes_of_spin_moments_μB": {"Hg": 0.57, "F": 0.24}}, "list_of_orders": [{"order": "the ground state's order (spins opposed in 2/3 of the Hg–Hg pairs at 6.60 Å)", "energy_meV_per_magnetic_atom": -1.8}, {"order": "spins opposed in half of the Hg–Hg pairs at 6.60 Å", "energy_meV_per_magnetic_atom": -1.4}, {"order": "parallel spins", "energy_meV_per_magnetic_atom": 0}, {"order": "no moments", "energy_meV_per_magnetic_atom": 614}]}, "ground_state": {"method": "r²SCAN", "program": "dft", "energy_above_hull_meV_per_atom": 0}, "notes_on_the_results": {"notes": ["By their coarse meshes of k-points, the list's energies can be several meV off.", "Spins are opposed in 2/3 of the Hg–Hg pairs at 6.60 Å and in none at 9.34 Å. The spins form alternating (100) layers, 4.7 Å apart. With its spins parallel, the net moment is 2.00 μB per formula unit, which counts the spin outside the spheres too.", "This is the lowest state found from four collinear starts. The list's distances and energies, per Hg, are from rougher runs with fewer k-points, on the structure relaxed from parallel spins. With the full k-points, and relaxed only where that promised a gain, this state lies 1.9 meV per Hg below parallel spins. Relaxing this order promised next to no gain, so its structure is the one to which the parallel start relaxed. In the list, the state at +614 is a metal."]}}